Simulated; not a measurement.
{"material": "R3m MoS₂(0001) on P31c Si₃N₄(10-10)", "family": "junctions of semiconductors and insulators", "design": {"substrate": "Si3N4 P31c", "film": "MoS2 R3m", "fit": 1}, "method": "One abrupt interface between two stoichiometric slabs in vacuum, at 0 K, with the film strained to the substrate. Indices are on the axes of each space group's standard setting. Each crystal was relaxed beforehand in r²SCAN+rVV10 in VASP. The learned potential PET-MAD ranked its faces and endings, and with D3 chose the arrangement, and but for magnetic metals and some other magnets set the film's thinning and inner displacements and each slab's far face, which DFT holds as they are. r²SCAN+rVV10 in our DFT code (PAW, 480 eV, dipole correction) relaxed up to 6 Å on each side of the interface, and the same atoms of each slab alone, for up to three pairs of endings. The values are those of the pair with the highest work of separation less the cost of its two cuts, which is the potential's less what the bare slabs gain in DFT. Band edges are those of the unstrained bulk crystals in HSE06, plus any spin–orbit shift from r²SCAN in VASP, lined up by the atoms' potentials in each slab's middle, and followed to the interface along any field there.", "check_against_measurements": {"summary": "The valence offsets were compared with published measurements on 103 pairs, whatever face was measured, and the conduction offsets on 40, many of them derived from measured gaps. They were 0.91 and 0.93 eV off (root mean square). Half of the valence offsets were within 0.38 eV, but 19 missed by over 1 eV, and the worst by 3.9 eV. Sorted afterwards, those with a face that is said to be made neutral by a partly filled plane, or with a warning of a field, did no better than predicting no change, and those with a gap of over 6 eV were about 1.2 eV off. The work and the dipole are unchecked. About a fifth of the library was added after this comparison: most of its magnets, ordered alloys and semimetals, every crystal of over 24 atoms, and those with Pr, Nd or a noble gas.", "properties": {"valence offset": {"bar": "missed, with a mean error in a change of 0.92 eV, against a bar of 0.35 and 1.76 for predicting no change", "least_change_taken_as_resolved": "0.95 eV"}, "conduction offset": {"bar": "missed, with a mean error in a change of 0.70 eV, against a bar of 0.35 and 1.42 for predicting no change", "least_change_taken_as_resolved": "0.95 eV"}}}, "known_limit": "Our DFT code often warns that a k-mesh, which is shifted off Γ, lacks the crystal's symmetry. For 107 bulk crystals with that warning, the HSE06 gaps were within 0.1 eV of VASP's. Its effect on the slabs is untested.", "warnings": ["Only those faces of Si₃N₄ that have small cells were tried, so it may have one of lower energy.", "Nothing tests how far the two crystals would react in time, or whether this interface could be grown. Other faces, endings or oxygen contents can give very different values."], "caution": "Some of these results are doubtful; see the notes after them.", "substrate": {"formula": "Si3N4", "space_group": "P31c", "lattice_lengths_A": [7.744, 7.744, 5.614], "face": "(10-10)", "cells_in_the_ending": 1, "outer_planes_before_relaxing": "Si, SiN at 0.7 Å, N₄ at 1.2 Å, Si at 1.7 Å (the cut goes through a plane of Si₂, and leaves it partly filled, with Si)", "on_the_relaxed_bare_face": "each element's outermost atom lies at a depth of 0.0 Å for Si and 0.1 Å for N", "hse06_gap_eV": 6.14, "r2scan_rvv10_gap_without_spin_orbit_coupling_eV": 5.31, "spin_orbit_coupling_included": false, "bare_ionisation_energy_eV": 6.67, "bare_electron_affinity_eV": 0.52}, "film": {"formula": "MoS2", "space_group": "R3m", "lattice_lengths_A": [3.178, 3.178, 18.608], "face": "(0001)", "cells_in_the_ending": 1, "outer_planes_before_relaxing": "S, Mo at 1.6 Å", "on_the_relaxed_bare_face": "each element's outermost atom lies at a depth of 0.0 Å for S and 1.6 Å for Mo", "note": "The lattice lengths are the unstrained crystal's, and the bare levels the strained film's.", "hse06_gap_eV": 1.41, "r2scan_rvv10_gap_without_spin_orbit_coupling_eV": 1.02, "spin_orbit_coupling_included": true, "bare_ionisation_energy_eV": 5.72, "bare_electron_affinity_eV": 4.31}, "fit": "10 cells of MoS₂(0001) on 2 of Si₃N₄(10-10), with [10-10] along [0001], in 86.9 Å² and 288 atoms; the film is strained by +2.0% and −2.5% in the plane and +0.6% along its normal", "values": {"valence_offset_eV": 0.02, "conduction_offset_eV": -4.72, "work_of_separation_J_per_m2": 0.66, "shortest_distance_across_A": 2.31, "interface_dipole_eV": -0.93, "alignment": "between types I and II, as the two valence edges are nearly level"}, "standard_errors": {}, "definitions": {"valence_offset_eV": "The film's valence edge less the substrate's.", "conduction_offset_eV": "The film's conduction edge less the substrate's.", "work_of_separation_J_per_m2": "The energy to part the interface into two relaxed slabs, with the film still strained.", "shortest_distance_across_A": "The shortest distance between an atom of the substrate and one of the film.", "interface_dipole_eV": "How far joining raises the film's levels against the substrate's, from where a common vacuum level puts them."}, "search": ["the learned potential PET-MAD, with D3's dispersion, relaxed 32 placings of 2 pairs of endings, and has a work of separation of 0.86 J/m² for this one", "Si₃N₄ ends, before relaxing and in one cell of its face, in Si, SiN at 0.7 Å, N₄ at 1.2 Å, Si at 1.7 Å (the cut goes through a plane of Si₂, and leaves it partly filled, with Si)", "MoS₂ ends, before relaxing and in one cell of its face, in S, Mo at 1.6 Å"], "other_endings": ["in the same DFT with Si₃N₄ ending in N₂, Si₂N at 0.5 Å, Si at 1.1 Å, Si at 1.7 Å (the cut goes through a plane of N₄, and leaves it partly filled, with N₂), which ranks 0.75 J/m² behind: valence offset +3.18 eV, conduction offset −1.55 eV, dipole +0.46 eV and work of separation 0.14 J/m², with a bare ionisation energy of 8.44 eV for Si₃N₄ and S–N nearest across (its joined cell's furthest atom, of N, moved 1.23 Å; less sure, for a rearranged joined cell and a rearranged bare slab)"], "bonding": "shortest distance across 2.31 Å (S–Si, the film's atom first); contacts within 1.17 times their covalent radii and 0.7 Å of both atoms' shortest: S–Si 2.3 per nm² at 2.31 Å", "structure": {"cell_A": [[5.614, 0.0, 0.0], [0.0, 15.488, 0.0], [0.0, 0.0, 56.0]], "symbols": "Si Si N N N N N Si Si Si Si N N N N N N Si Si Si Si N N N N N Si Si Si Si N N N N N Si Si Si Si N N N N N N Si Si Si Si N N N N N Si Si Si Si N N N N N Si Si Si Si N N N N N N Si Si Si Si N N N N N Si Si Si Si N N N N N Si Si Si Si N N N N N N Si Si Si Si N N N N N Si Si Si Si N N N N N Si Si Si Si N N N N N N Si Si Si Si N N N N N Si Si Si Si N N N N N Si Si Si Si N N N N N N Si Si Si Si N N N N N Si Si S Mo S S Mo S S Mo S S Mo S S Mo S S Mo S S Mo S S Mo S S Mo S S Mo S S Mo S S Mo S S Mo S S Mo S S Mo S S Mo S S Mo S S Mo S S Mo S S Mo S S Mo S S Mo S S Mo S S Mo S S Mo S S Mo S S Mo S S Mo S S Mo S S Mo S S Mo S S Mo S S Mo S S Mo S S Mo S S Mo S S Mo S S Mo S S Mo S S Mo S", "substrate_atoms": 168, "positions_from_the_learned_potential_A": [[5.57, 0.75, 6.55], [2.64, 2.34, 7.18], [1.6, 1.05, 6.7], [4.28, 1.63, 7.03], [2.19, 3.83, 6.83], [0.08, 6.88, 7.05], [2.95, 6.31, 7.4], [1.68, 7.31, 7.66], [4.45, 6.42, 8.17], [4.41, 1.58, 8.84], [2.66, 4.72, 8.15], [4.35, 4.86, 8.84], [2.89, 2.3, 9.0], [1.59, 7.73, 9.33], [4.46, 7.7, 9.34], [0.17, 2.43, 9.33], [1.47, 4.97, 9.46], [5.58, 4.11, 9.77], [1.6, 1.61, 9.86], [1.62, 6.41, 10.41], [4.44, 7.4, 11.01], [0.22, 6.51, 11.43], [3.02, 6.5, 11.41], [5.3, 3.87, 11.5], [1.53, 1.69, 11.58], [4.34, 1.16, 11.88], [5.61, 2.3, 12.15], [5.61, 5.22, 12.54], [2.81, 1.35, 12.7], [2.81, 6.17, 13.09], [1.53, 5.03, 13.36], [4.34, 5.56, 13.66], [2.49, 7.74, 13.74], [0.22, 2.66, 13.84], [3.02, 2.63, 13.86], [1.64, 3.56, 14.27], [4.45, 2.56, 14.85], [4.45, 5.5, 15.4], [2.81, 0.22, 15.42], [4.34, 1.03, 15.67], [3.02, 6.32, 15.95], [1.64, 3.87, 15.97], [4.45, 3.87, 15.97], [0.22, 6.32, 16.0], [1.53, 1.03, 16.28], [5.61, 0.22, 16.52], [1.64, 5.5, 16.55], [1.64, 2.56, 17.1], [4.45, 3.56, 17.67], [0.22, 2.63, 18.09], [3.02, 2.66, 18.11], [5.3, 0.0, 18.21], [1.53, 5.56, 18.28], [4.34, 5.03, 18.59], [5.61, 6.17, 18.86], [5.61, 1.35, 19.24], [2.81, 5.22, 19.41], [2.81, 2.3, 19.79], [1.53, 1.16, 20.06], [4.36, 1.72, 20.36], [2.5, 3.88, 20.46], [0.22, 6.51, 20.53], [3.04, 6.52, 20.49], [1.64, 7.41, 20.94], [4.43, 6.43, 21.52], [4.43, 1.62, 22.09], [2.78, 4.11, 22.18], [4.28, 4.98, 22.46], [2.99, 2.44, 22.59], [1.64, 15.46, 22.62], [4.39, 15.48, 22.62], [0.11, 2.33, 22.93], [1.54, 4.87, 23.08], [5.48, 4.73, 23.77], [1.63, 1.59, 23.14], [1.66, 6.43, 23.77], [4.45, 7.32, 24.26], [0.13, 6.33, 24.49], [2.9, 6.8, 24.88], [5.04, 3.85, 25.11], [1.5, 1.67, 24.89], [4.4, 1.1, 25.21], [5.48, 2.33, 24.75], [2.76, 0.84, 25.59], [5.57, 8.5, 6.55], [2.64, 10.08, 7.18], [1.6, 8.8, 6.7], [4.28, 9.38, 7.03], [2.19, 11.58, 6.83], [0.08, 14.63, 7.05], [2.95, 14.06, 7.4], [1.68, 15.06, 7.66], [4.45, 14.17, 8.17], [4.41, 9.33, 8.84], [2.66, 12.46, 8.15], [4.35, 12.6, 8.84], [2.89, 10.05, 9.0], [1.59, 15.47, 9.33], [4.46, 15.45, 9.34], [0.17, 10.17, 9.33], [1.47, 12.72, 9.46], [5.58, 11.85, 9.77], [1.6, 9.36, 9.86], [1.62, 14.16, 10.41], [4.44, 15.14, 11.01], [0.22, 14.25, 11.43], [3.02, 14.25, 11.41], [5.3, 11.62, 11.5], [1.53, 9.43, 11.58], [4.34, 8.9, 11.88], [5.61, 10.05, 12.15], [5.61, 12.97, 12.54], [2.81, 9.09, 12.7], [2.81, 13.92, 13.09], [1.53, 12.77, 13.36], [4.34, 13.3, 13.66], [2.49, 15.49, 13.74], [0.22, 10.41, 13.84], [3.02, 10.37, 13.86], [1.64, 11.3, 14.27], [4.45, 10.3, 14.85], [4.45, 13.24, 15.4], [2.81, 7.97, 15.42], [4.34, 8.77, 15.67], [3.02, 14.07, 15.95], [1.64, 11.62, 15.97], [4.45, 11.62, 15.97], [0.22, 14.07, 16.0], [1.53, 8.77, 16.28], [5.61, 7.97, 16.52], [1.64, 13.24, 16.55], [1.64, 10.3, 17.1], [4.45, 11.3, 17.67], [0.22, 10.37, 18.09], [3.02, 10.41, 18.11], [5.3, 7.74, 18.21], [1.53, 13.3, 18.28], [4.34, 12.77, 18.59], [5.61, 13.92, 18.86], [5.61, 9.09, 19.24], [2.81, 12.97, 19.41], [2.81, 10.05, 19.79], [1.53, 8.9, 20.06], [4.36, 9.48, 20.37], [2.5, 11.63, 20.48], [0.21, 14.25, 20.54], [3.03, 14.25, 20.52], [1.64, 15.15, 20.95], [4.43, 14.15, 21.56], [4.44, 9.39, 22.1], [2.78, 11.86, 22.22], [4.29, 12.71, 22.52], [2.99, 10.19, 22.63], [1.67, 7.71, 22.6], [4.39, 7.75, 22.58], [0.12, 10.05, 22.99], [1.56, 12.64, 23.15], [5.49, 12.45, 23.84], [1.65, 9.31, 23.18], [1.63, 14.22, 23.84], [4.44, 15.1, 24.31], [0.1, 14.07, 24.57], [2.86, 14.71, 24.95], [5.1, 11.53, 25.17], [1.49, 9.27, 24.95], [4.35, 8.77, 25.21], [5.47, 9.99, 24.8], [2.74, 8.37, 25.6], [5.54, 9.22, 49.45], [3.68, 9.22, 47.89], [5.54, 9.23, 46.33], [0.89, 7.67, 43.3], [4.64, 7.67, 41.74], [0.89, 7.67, 40.18], [4.63, 7.67, 37.06], [5.58, 9.22, 35.5], [4.63, 7.67, 33.94], [5.59, 9.19, 30.95], [3.74, 9.26, 29.38], [5.59, 9.3, 27.86], [5.54, 12.32, 49.45], [3.68, 12.32, 47.89], [5.54, 12.32, 46.33], [0.89, 10.77, 43.3], [4.64, 10.77, 41.74], [0.89, 10.77, 40.18], [4.63, 10.77, 37.06], [5.58, 12.32, 35.5], [4.63, 10.77, 33.94], [0.0, 12.32, 31.02], [3.76, 12.31, 29.45], [0.01, 12.34, 27.89], [2.73, 10.77, 49.45], [0.87, 10.77, 47.89], [2.73, 10.78, 46.33], [3.7, 9.22, 43.3], [1.84, 9.22, 41.74], [3.7, 9.22, 40.18], [1.83, 9.22, 37.06], [2.77, 10.77, 35.5], [1.83, 9.22, 33.94], [2.81, 10.75, 30.99], [0.94, 10.79, 29.43], [2.8, 10.83, 27.86], [5.54, 15.42, 49.45], [3.68, 15.42, 47.89], [5.54, 15.42, 46.33], [0.89, 13.87, 43.3], [4.64, 13.87, 41.74], [0.89, 13.87, 40.18], [4.63, 13.87, 37.06], [5.58, 15.42, 35.5], [4.63, 13.87, 33.94], [5.6, 15.45, 30.98], [3.76, 15.38, 29.39], [5.61, 15.34, 27.85], [2.73, 13.87, 49.45], [0.87, 13.87, 47.89], [2.73, 13.87, 46.33], [3.7, 12.32, 43.3], [1.84, 12.32, 41.74], [3.7, 12.32, 40.18], [1.83, 12.32, 37.06], [2.77, 13.87, 35.5], [1.83, 12.32, 33.94], [2.82, 13.88, 31.0], [0.95, 13.86, 29.46], [2.8, 13.81, 27.9], [5.54, 3.03, 49.45], [3.68, 3.03, 47.89], [5.54, 3.03, 46.33], [0.89, 1.48, 43.3], [4.64, 1.48, 41.74], [0.89, 1.48, 40.18], [4.63, 1.48, 37.06], [5.58, 3.03, 35.5], [4.63, 1.48, 33.94], [5.58, 3.06, 30.84], [3.75, 3.04, 29.25], [0.0, 2.98, 27.74], [2.73, 1.48, 49.45], [0.87, 1.48, 47.89], [2.73, 1.48, 46.33], [3.7, 15.42, 43.3], [1.84, 15.42, 41.74], [3.7, 15.42, 40.18], [1.83, 15.42, 37.06], [2.77, 1.48, 35.5], [1.83, 15.42, 33.94], [2.8, 1.52, 30.87], [0.9, 1.46, 29.35], [2.76, 1.37, 27.81], [5.54, 6.13, 49.45], [3.68, 6.13, 47.89], [5.54, 6.13, 46.33], [0.89, 4.58, 43.3], [4.64, 4.58, 41.74], [0.89, 4.58, 40.18], [4.63, 4.58, 37.06], [5.58, 6.12, 35.5], [4.63, 4.58, 33.94], [5.57, 6.1, 30.83], [3.73, 6.11, 29.23], [5.6, 6.14, 27.7], [2.73, 4.58, 49.45], [0.87, 4.58, 47.89], [2.73, 4.58, 46.33], [3.7, 3.03, 43.3], [1.84, 3.03, 41.74], [3.7, 3.03, 40.18], [1.83, 3.03, 37.06], [2.77, 4.58, 35.5], [1.83, 3.03, 33.94], [2.8, 4.58, 30.8], [0.94, 4.57, 29.25], [2.79, 4.56, 27.67], [2.73, 7.68, 49.45], [0.87, 7.67, 47.89], [2.73, 7.68, 46.33], [3.7, 6.12, 43.3], [1.84, 6.12, 41.74], [3.7, 6.13, 40.18], [1.83, 6.12, 37.06], [2.77, 7.67, 35.5], [1.83, 6.13, 33.94], [2.78, 7.63, 30.85], [0.88, 7.68, 29.32], [2.74, 7.79, 27.8]], "relaxed_positions_A": [[5.57, 0.75, 6.55], [2.64, 2.34, 7.18], [1.6, 1.05, 6.7], [4.28, 1.63, 7.03], [2.19, 3.83, 6.83], [0.08, 6.88, 7.05], [2.95, 6.31, 7.4], [1.68, 7.31, 7.66], [4.45, 6.42, 8.17], [4.41, 1.58, 8.84], [2.66, 4.72, 8.15], [4.35, 4.86, 8.84], [2.89, 2.3, 9.0], [1.59, 7.73, 9.33], [4.46, 7.7, 9.34], [0.17, 2.43, 9.33], [1.47, 4.97, 9.46], [5.58, 4.11, 9.77], [1.6, 1.61, 9.86], [1.62, 6.41, 10.41], [4.44, 7.4, 11.01], [0.22, 6.51, 11.43], [3.02, 6.5, 11.41], [5.3, 3.87, 11.5], [1.53, 1.69, 11.58], [4.34, 1.16, 11.88], [5.61, 2.3, 12.15], [5.61, 5.22, 12.54], [2.81, 1.35, 12.7], [2.81, 6.17, 13.09], [1.53, 5.03, 13.36], [4.34, 5.56, 13.66], [2.49, 7.74, 13.74], [0.22, 2.66, 13.84], [3.02, 2.63, 13.86], [1.64, 3.56, 14.27], [4.45, 2.56, 14.85], [4.45, 5.5, 15.4], [2.81, 0.22, 15.42], [4.34, 1.03, 15.67], [3.02, 6.32, 15.95], [1.64, 3.87, 15.97], [4.45, 3.87, 15.97], [0.22, 6.32, 16.0], [1.53, 1.03, 16.28], [5.61, 0.22, 16.52], [1.64, 5.5, 16.55], [1.64, 2.56, 17.1], [4.45, 3.56, 17.67], [0.22, 2.63, 18.09], [3.02, 2.66, 18.11], [5.3, 0.0, 18.21], [1.53, 5.56, 18.28], [4.34, 5.03, 18.59], [5.61, 6.17, 18.86], [5.61, 1.35, 19.24], [2.81, 5.22, 19.41], [2.81, 2.3, 19.79], [1.53, 1.16, 20.06], [4.36, 1.71, 20.37], [2.51, 3.88, 20.47], [0.22, 6.51, 20.54], [3.04, 6.52, 20.51], [1.64, 7.41, 20.94], [4.43, 6.43, 21.53], [4.42, 1.62, 22.09], [2.79, 4.11, 22.18], [4.27, 4.99, 22.49], [2.99, 2.44, 22.61], [1.65, 15.46, 22.63], [4.39, 15.48, 22.63], [0.11, 2.33, 22.95], [1.54, 4.86, 23.09], [5.48, 4.73, 23.77], [1.64, 1.59, 23.14], [1.66, 6.43, 23.77], [4.46, 7.32, 24.26], [0.14, 6.32, 24.52], [2.91, 6.81, 24.88], [5.03, 3.85, 25.11], [1.51, 1.69, 24.91], [4.42, 1.1, 25.23], [5.49, 2.34, 24.75], [2.78, 0.85, 25.57], [5.57, 8.5, 6.55], [2.64, 10.08, 7.18], [1.6, 8.8, 6.7], [4.28, 9.38, 7.03], [2.19, 11.58, 6.83], [0.08, 14.63, 7.05], [2.95, 14.06, 7.4], [1.68, 15.06, 7.66], [4.45, 14.17, 8.17], [4.41, 9.33, 8.84], [2.66, 12.46, 8.15], [4.35, 12.6, 8.84], [2.89, 10.05, 9.0], [1.59, 15.47, 9.33], [4.46, 15.45, 9.34], [0.17, 10.17, 9.33], [1.47, 12.72, 9.46], [5.58, 11.85, 9.77], [1.6, 9.36, 9.86], [1.62, 14.16, 10.41], [4.44, 15.14, 11.01], [0.22, 14.25, 11.43], [3.02, 14.25, 11.41], [5.3, 11.62, 11.5], [1.53, 9.43, 11.58], [4.34, 8.9, 11.88], [5.61, 10.05, 12.15], [5.61, 12.97, 12.54], [2.81, 9.09, 12.7], [2.81, 13.92, 13.09], [1.53, 12.77, 13.36], [4.34, 13.3, 13.66], [2.49, 15.49, 13.74], [0.22, 10.41, 13.84], [3.02, 10.37, 13.86], [1.64, 11.3, 14.27], [4.45, 10.3, 14.85], [4.45, 13.24, 15.4], [2.81, 7.97, 15.42], [4.34, 8.77, 15.67], [3.02, 14.07, 15.95], [1.64, 11.62, 15.97], [4.45, 11.62, 15.97], [0.22, 14.07, 16.0], [1.53, 8.77, 16.28], [5.61, 7.97, 16.52], [1.64, 13.24, 16.55], [1.64, 10.3, 17.1], [4.45, 11.3, 17.67], [0.22, 10.37, 18.09], [3.02, 10.41, 18.11], [5.3, 7.74, 18.21], [1.53, 13.3, 18.28], [4.34, 12.77, 18.59], [5.61, 13.92, 18.86], [5.61, 9.09, 19.24], [2.81, 12.97, 19.41], [2.81, 10.05, 19.79], [1.53, 8.9, 20.06], [4.36, 9.47, 20.38], [2.51, 11.63, 20.49], [0.21, 14.25, 20.55], [3.03, 14.25, 20.54], [1.64, 15.14, 20.95], [4.43, 14.15, 21.56], [4.43, 9.38, 22.11], [2.78, 11.86, 22.22], [4.28, 12.72, 22.54], [2.99, 10.19, 22.65], [1.67, 7.71, 22.61], [4.4, 7.75, 22.6], [0.12, 10.04, 23.0], [1.56, 12.64, 23.17], [5.49, 12.46, 23.85], [1.65, 9.31, 23.18], [1.64, 14.22, 23.85], [4.45, 15.1, 24.31], [0.11, 14.07, 24.59], [2.87, 14.72, 24.96], [5.08, 11.53, 25.18], [1.49, 9.28, 24.97], [4.36, 8.77, 25.23], [5.48, 10.01, 24.8], [2.75, 8.38, 25.58], [5.5, 9.22, 49.55], [3.64, 9.22, 47.99], [5.5, 9.22, 46.43], [0.85, 7.67, 43.4], [4.61, 7.67, 41.84], [0.85, 7.67, 40.28], [4.6, 7.67, 37.16], [5.54, 9.22, 35.6], [4.59, 7.67, 34.04], [5.59, 9.19, 30.98], [3.73, 9.26, 29.42], [5.59, 9.31, 27.89], [5.5, 12.32, 49.55], [3.64, 12.32, 47.99], [5.5, 12.32, 46.43], [0.85, 10.77, 43.4], [4.61, 10.77, 41.84], [0.85, 10.77, 40.28], [4.6, 10.77, 37.16], [5.54, 12.32, 35.6], [4.59, 10.77, 34.04], [-0.0, 12.32, 31.06], [3.76, 12.32, 29.5], [-0.0, 12.34, 27.92], [2.69, 10.77, 49.55], [0.83, 10.77, 47.99], [2.69, 10.77, 46.43], [3.66, 9.22, 43.4], [1.8, 9.22, 41.84], [3.66, 9.22, 40.28], [1.79, 9.22, 37.16], [2.73, 10.77, 35.6], [1.79, 9.22, 34.04], [2.8, 10.75, 31.03], [0.94, 10.79, 29.48], [2.79, 10.83, 27.9], [5.5, 15.42, 49.55], [3.64, 15.42, 47.99], [5.5, 15.42, 46.43], [0.85, 13.87, 43.4], [4.61, 13.87, 41.84], [0.85, 13.87, 40.28], [4.6, 13.87, 37.16], [5.54, 15.42, 35.6], [4.59, 13.87, 34.04], [5.59, 15.45, 31.0], [3.75, 15.38, 29.43], [5.6, 15.34, 27.88], [2.69, 13.87, 49.55], [0.83, 13.87, 47.99], [2.69, 13.87, 46.43], [3.66, 12.32, 43.4], [1.8, 12.32, 41.84], [3.66, 12.32, 40.28], [1.79, 12.32, 37.16], [2.73, 13.87, 35.6], [1.79, 12.32, 34.04], [2.81, 13.88, 31.04], [0.94, 13.86, 29.5], [2.79, 13.8, 27.93], [5.5, 3.03, 49.55], [3.64, 3.03, 47.99], [5.5, 3.03, 46.43], [0.85, 1.48, 43.4], [4.61, 1.48, 41.84], [0.85, 1.48, 40.28], [4.6, 1.48, 37.16], [5.54, 3.03, 35.6], [4.59, 1.48, 34.04], [5.56, 3.07, 30.87], [3.73, 3.03, 29.28], [-0.01, 2.99, 27.76], [2.69, 1.48, 49.55], [0.83, 1.48, 47.99], [2.69, 1.48, 46.43], [3.66, 15.42, 43.4], [1.8, 15.42, 41.84], [3.66, 15.42, 40.28], [1.79, 15.42, 37.16], [2.73, 1.48, 35.6], [1.79, 15.42, 34.04], [2.78, 1.52, 30.89], [0.89, 1.46, 29.38], [2.74, 1.36, 27.83], [5.5, 6.13, 49.55], [3.64, 6.12, 47.99], [5.5, 6.13, 46.43], [0.85, 4.57, 43.4], [4.61, 4.57, 41.84], [0.85, 4.58, 40.28], [4.6, 4.57, 37.16], [5.54, 6.12, 35.6], [4.59, 4.58, 34.04], [5.55, 6.09, 30.85], [3.72, 6.11, 29.26], [5.59, 6.14, 27.72], [2.69, 4.58, 49.55], [0.83, 4.58, 47.99], [2.69, 4.58, 46.43], [3.66, 3.03, 43.4], [1.8, 3.03, 41.84], [3.66, 3.03, 40.28], [1.79, 3.03, 37.16], [2.73, 4.57, 35.6], [1.79, 3.03, 34.04], [2.78, 4.58, 30.82], [0.92, 4.57, 29.27], [2.78, 4.56, 27.69], [2.69, 7.67, 49.55], [0.83, 7.67, 47.99], [2.69, 7.68, 46.43], [3.66, 6.12, 43.4], [1.8, 6.12, 41.84], [3.66, 6.12, 40.28], [1.79, 6.12, 37.16], [2.73, 7.67, 35.6], [1.79, 6.12, 34.04], [2.77, 7.62, 30.87], [0.88, 7.68, 29.36], [2.73, 7.79, 27.81]], "largest_force_eV_per_A": 0.065}, "notes_on_the_results": {"warnings": ["Alone, the slab of Si₃N₄ has states deep in its gap, as a face that isn't fully reconstructed does. Its bare levels, the dipole and the work may therefore be far from a real surface's, and so may the line-up where the crystals hardly bond."]}, "run_times": ["structure search with the learned potential PET-MAD and D3 (288 atoms): 1,327 s on 16 vCPUs (AMD EPYC).", "r²SCAN+rVV10 potentials and edges of a bulk crystal in our DFT code, 2 runs (3 to 28 atoms): 8 to 9 s each on 16 vCPUs (AMD EPYC).", "HSE06 band edges of a bulk crystal in our DFT code, 2 runs (3 to 28 atoms): 12 to 17 s each on 16 vCPUs (AMD EPYC).", "r²SCAN+rVV10 relaxation of a slab in our DFT code, 5 runs (120 to 288 atoms): 51 to 3,269 s each on 16 vCPUs (AMD EPYC, Intel Xeon).", "r²SCAN+rVV10 single point of a slab in our DFT code, 5 runs (120 to 288 atoms): 58 to 897 s each on 16 vCPUs (AMD EPYC, Intel Xeon)."]}